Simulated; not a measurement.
{"property": "ideal shear strength", "host": "CoSi", "host_structure": "B20", "load": "shear on (0 0 1) along [1 1 0]", "series": ["Ideal strengths of B20 CoSi", "The ideal strength of B20 crystals in shear on (0 0 1) along [1 1 0]"], "definition": "The crystal's (0 0 1) planes, whose normal is z, are sheared evenly towards [1 1 0], which is x, with its atoms and the other five stresses relaxed. The ideal strength is the first peak of the true stress against the engineering strain, along a path that keeps the cell's periodicity and the symmetry that the load leaves. It is an upper bound for a crystal with no defects, and real ones usually fail far below it.", "method": "r²SCAN, PBEsol and RPBE each relaxed the crystal and followed its own path, in VASP 6.6.1 (a patched build), in a cell of 8 atoms with 1,024 k-points and Methfessel–Paxton smearing of 0.2 eV. All values are from plane waves to 600 eV and the PAW datasets Co_sv_GW and Si. Stresses were corrected for the basis's Pulay stress. An optimiser of ours relaxed whatever the load's symmetry leaves free, until what was left should change the stress by about 1% or 0.02 GPa, though a point, even the peak, can be some 6% high where the crystal is about to give way. The highest point was then nudged, within that symmetry, and relaxed again more tightly. A fall of under 2% or 0.12 GPa isn't counted as a peak. The peak is the highest calculated point, so its strain can be off by half a step, and its stress can be about 2% low. The runs had no spin, and at the highest stress a start from parallel moments found no lower state. r²SCAN's path was tested near its highest stress, and further back if it was unstable there. The test took the phonons by finite displacements (Phonopy), at Γ alone, and long waves in every direction from the elastic constants under that stress. It misses instabilities at other wavevectors, and any that has healed by that strain. Wavevectors are in the conventional cell's reciprocal vectors. There is no spin–orbit coupling, zero-point motion or temperature.", "known_errors": "On the cases calculated so far, the main method missed its check against published measurements, most of them taken from abstracts or at second hand: a crystal's lowest limit in shear differed from the stress at an indenter's first pop-in by 38% (1.9 GPa) at the median of 22 crystals, and was the higher in 12, and the order was right in 83% of the pairs whose measurements differ by over 30%. In a sample of cases, a finer k-mesh with less smearing moved most peaks by under 1%, but several metals' by up to 7%. Where a curve pauses, the mesh can also decide whether that pause counts as the first peak, and so change the value severalfold. Single points in a second code, our DFT code, on the same structures gave most peak stresses within 2%, and all over 1 GPa within 6%. A metal's first slope is less certain than its peak. ", "peak_stress_GPa": {"r2SCAN": 23.4, "PBEsol": 22.3, "RPBE": 19.8}, "agreement": "The methods span 3.6 GPa, or 16% of their mean size.", "strain_at_the_peak_percent": {"r2SCAN": 24.5, "PBEsol": 23.6, "RPBE": 24.5}, "how_the_path_ends": {"r2SCAN": "The stress falls steeply or the crystal gives way between the peak and a strain of 24.9%.", "PBEsol and RPBE": "The stress passes through a smooth peak."}, "earlier_instability": "In r²SCAN no tested phonon or long wave is clearly unstable at a strain of 21.0%, where the stress is 96% of its highest.", "peak_stress_over_modulus_under_this_load_r2SCAN": 0.173, "unstrained_crystal": {"space_group": "P2_13 (198)", "conventional_cell_to_which_the_indices_refer": {"r2SCAN": {"a_ang": 4.38}, "PBEsol": {"a_ang": 4.388}, "RPBE": {"a_ang": 4.455}}, "modulus_under_this_load_from_the_elastic_constants_r2SCAN_GPa": 136, "the_same_from_a_parabola_through_the_path's_first_three_points_r2SCAN_GPa": 136, "structure_r2SCAN": {"cell_ang": [[3.097, -3.097, 0.0], [3.097, 3.097, 0.0], [0.0, 0.0, 4.38]], "atoms_ang": ["Co 0.903 0.000 0.638", "Co 3.743 1.549 2.829", "Co 4.646 -0.646 1.552", "Co 3.097 -0.903 3.742", "Si 5.226 0.000 3.695", "Si 2.517 -1.549 1.505", "Si 1.549 0.580 2.875", "Si 3.097 0.969 0.685"]}}, "path_r2SCAN": {"columns": ["strain_percent", "stress_GPa", "energy_meV_per_atom", "volume_change_percent", "strain_along_z_percent", "the_Co–Co_bond_that_stretches_most_ang"], "rows": ["0.0 | 0.0 | 0.0 | 0.0 | 0.0 | 2.695", "1.4 | 1.9 | 0.8 | 0.0 | 0.0 | 2.718", "3.5 | 4.71 | 5.3 | 0.1 | 0.1 | 2.755", "7.0 | 9.26 | 21.4 | 0.3 | 0.3 | 2.819", "10.5 | 13.5 | 47.4 | 0.6 | 0.7 | 2.891", "14.0 | 17.2 | 82.4 | 1.0 | 1.3 | 2.966", "17.5 | 20.3 | 124.9 | 1.5 | 2.0 | 3.046", "21.0 | 22.6 | 173.5 | 2.3 | 2.9 | 3.125", "24.5 | 23.4 | 226.9 | 3.0 | 4.0 | 3.245"]}, "tests_of_stability_r2SCAN": {"columns": ["strain_percent", "lowest_phonon", "stiffness_of_the_softest_long_wave_GPa"], "rows": ["21.0 | 3.94 THz at Γ | 48.5"]}, "path_PBEsol_strain_percent_and_stress_GPa": "0.0 0.0; 1.4 1.82; 3.5 4.53; 7.0 8.9; 10.5 12.9; 14.0 16.5; 17.5 19.4; 21.0 21.6; 22.8 22.2; 23.6 22.3; 24.1 22.1", "path_RPBE_strain_percent_and_stress_GPa": "0.0 0.0; 1.4 1.61; 3.5 4.04; 7.0 7.91; 10.5 11.5; 14.0 14.6; 17.5 17.1; 21.0 19.0; 24.5 19.8; 24.9 19.8", "at_the_highest_stress_r2SCAN": {"space_group": "P1 (1)", "stresses_xx_yy_zz_yz_xz_xy_GPa_tension_positive": [0.02, 0.03, 0.02, 0.03, 23.4, 0.0], "bonds_in_the_cell_with_their_lengths_unstrained_and_here_ang": ["1 Co–Co: 2.69 to 3.25", "1 Co–Si: 2.29 to 2.73", "1 Si–Si: 2.71 to 3.19", "1 Co–Co: 2.69 to 3.02", "1 Si–Si: 2.71 to 3.04", "1 Co–Co: 2.69 to 2.98", "1 Co–Si: 2.31 to 2.55", "34 more sets", "1 Si–Si: 2.71 to 2.48", "1 Co–Co: 2.69 to 2.46", "1 Co–Co: 2.69 to 2.45"], "structure": {"cell_ang": [[3.14, -3.054, 0.0], [3.08, 3.054, 0.0], [1.073, 0.073, 4.557]], "atoms_ang": ["Co 1.127 0.001 0.750", "Co 4.427 1.537 2.979", "Co 5.038 -0.568 1.635", "Co 3.936 -0.824 3.807", "Si 6.133 0.045 3.813", "Si 2.932 -1.461 1.487", "Si 2.238 0.613 3.007", "Si 3.342 0.949 0.750"]}}, "run_times": ["r²SCAN relaxation of the crystal, in VASP (8 atoms): 1,142 s on 32 vCPUs (AMD EPYC).", "r²SCAN relaxations along the path, in VASP, 7 runs (8 atoms): 1,261 to 3,811 s each on 32 vCPUs (AMD EPYC).", "r²SCAN single point at the peak, and a trial of moments, in VASP (8 atoms): 1,624 s on 32 vCPUs (Intel Xeon).", "r²SCAN phonons and stiffness of the unstrained crystal, in VASP (32 atoms): 4,836 s on 32 vCPUs (AMD EPYC).", "r²SCAN phonons and stiffness of the strained crystal, in VASP (8 atoms): 10,911 s on 32 vCPUs (AMD EPYC).", "PBEsol relaxation of the crystal, in VASP (8 atoms): 95 s on 32 vCPUs (AMD EPYC).", "PBEsol relaxations along the path, in VASP, 5 runs (8 atoms): 407 to 2,726 s each on 32 vCPUs (AMD EPYC).", "RPBE relaxation of the crystal, in VASP (8 atoms): 142 s on 32 vCPUs (Intel Xeon).", "RPBE relaxations along the path, in VASP, 8 runs (8 atoms): 181 to 1,974 s each on 32 vCPUs (AMD EPYC, Intel Xeon)."]}